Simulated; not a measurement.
{"formula": "Ba3Lu2OsO9", "space_group": "P-3m1", "property": "Bader charges", "method": {"name": "r²SCAN, with Bader's analysis of the density", "program": "our DFT code", "known_error": "In our tests on over 100 crystals, our DFT code's and VASP's mean charges of an element differed by 0.01 e in the median, and by about 0.3 e at most, in perchlorates, where our DFT code's match a calculation with all the electrons."}, "notes": ["Sites are numbered by element in the order of the structure's list, and are given only where an element's atoms differ by 0.05 e or more.", "A Bader charge is not an oxidation state: in a salt it's usually smaller, and in an alloy it also counts how the atoms share the space.", "Our own script averages the atoms' charges, and gives any maximum of the density on a bond between two like atoms of a non-metal or metalloid to those atoms.", "Electrons between the atoms, as in an electride, count as an atom's unless the density has a maximum there.", "The values leave out spin–orbit coupling.", "The remaining notes are on the crystal's structure and ground state.", "Without a U, r²SCAN can turn an insulating oxide or halide with moments into a metal.", "The magnetic orders were compared without spin–orbit coupling, which is strong on Os, and can change which is lowest.", "r²SCAN can give a metal moments that are too large, or that the real one lacks, and can choose the wrong order."], "caution": "The crystal's structure or ground state is in some doubt; see the notes after the results.", "values": {"mean_charges_e": {"Ba": 1.58, "Lu": 2.15, "Os": 2.54, "O": -1.29}, "charges_of_unlike_sites_e": {"O1": -1.43, "O2": -1.22}, "mean_basin_volumes_Å3": {"Ba": 22.8, "Lu": 11.3, "Os": 9.9, "O": 13.5}}, "structure": {"cell": {"a": 5.948, "c": 7.269}, "sites": [["Ba", "1a", 0, 0, 0], ["Ba", "2d", "1/3", "2/3", 0.3192], ["Lu", "2d", "1/3", "2/3", 0.8315], ["Os", "1b", 0, 0, 0.5], ["O", "3e", 0.5, 0, 0], ["O", "6i", 0.154, 0.846, 0.6506]], "relaxed_in": "r²SCAN", "starting_structure": "a guess, made by putting other elements into another crystal's structure, and relaxing or resizing it with learned potentials"}, "ground_state": {"method": "r²SCAN", "program": "our DFT code", "energy_above_hull_meV_per_atom": 0, "magnetic_order": "ferromagnetic", "kind_of_order_is_decided_in_this_method": false}, "notes_on_the_results": {"notes": ["The remaining notes are on the crystal's structure and ground state.", "The magnetic order is undecided, since the lowest states are too close to rank with confidence.", "The Os ions lie on a symmetry axis and, by a rough count from the net moment, may have their d level partly filled. Uniform strains that split it led to no clearly lower state, but no run started from a Jahn–Teller distortion that alternates from ion to ion. So r²SCAN could have missed a gap that needs such a distortion, or an order of the orbitals or charges.", "The ground state's Fermi level lies about 0.2 eV below a gap of about 0.5 eV, with 1 hole between them for every 15 atoms.", "Spin–orbit coupling takes the ground state's density of states at the Fermi level from 0.40 to 0.26 per eV per atom."]}, "run_times": {"this_property": ["Our DFT code, r²SCAN single point with Bader charges (15 atoms, 576 k-points, spin-polarised): 21 s on 16 vCPUs (AMD EPYC)."]}}